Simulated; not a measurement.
{"formula": "Nb2O3F3", "space_group": "R-3m", "property": "magnetic ground state among collinear orders", "method": {"name": "r²SCAN", "program": "dft", "known_error": "On oxides and halides that come out as metals without a U in our tests, it told rightly whether a magnet has a net moment or is an antiferromagnet in 25 of 44, and gave moments to 32 of 38 that have no magnetic order. Its competing phases and elements may have used any of our builds. Put on one zero, their energies agreed within 0.13 meV per atom in nine of ten, but about one magnetic run in fifty ended in another state."}, "values": {"magnetic_order": "none", "kind_of_order_is_decided_in_this_method": true, "net_moment_μB_per_formula_unit": 0.0}, "structure": {"cell": {"a": 5.608, "c": 13.742}, "sites": [["Nb", "6c", 0, 0, 0.2363], ["O", "9d", 0.5, 0, 0.5], ["F", "9e", 0.5, 0, 0]], "relaxed_in": "r²SCAN", "starting_structure": "a guess, made by putting other elements into another crystal's structure, and relaxing or resizing it with learned potentials"}, "ground_state": {"method": "r²SCAN", "program": "dft", "energy_above_hull_meV_per_atom": 0}, "notes_on_the_results": {"notes": ["Weak moments appear on a coarse mesh of k-points, but the finest leaves only a net 0.07 μB in its cell of 8 atoms, which counts as a trace."]}}